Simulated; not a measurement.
{"series": "Core-level shifts of the host's atoms around a guest on a site of O next to Sc on a site of Hf in Hf₀.₅Zr₀.₅O₂ in hafnia's polar orthorhombic form, with Hf and Zr in alternate (001) planes", "what_changes": "the guest and the charge, and with them at times the shape or the kind of site", "about": "These values are gathered from the members' own records, and the series may have further members that aren't given here. A pair of members is compared in the methods that have both. The methods disagree on it if two put it in opposite orders, each by more than any stated margin, and it's otherwise too close to tell if one is within that margin. Signs are counted likewise. A percentage is null where the mean size is within the margin. Agreement between methods doesn't show that they're right.", "quantities": [{"quantity": "the O 1s shift of any O that is bonded to H, or else of the defect's own O, or else of the one whose bonds it changes most, or if our count of bonds finds none, of the one within 5.5 Å that has the largest initial-state shift, against its own site in the perfect crystal (or, if it's on none, the mean of the sites), in eV", "methods_and_checks": ["Each is a ΔSCF shift in VASP, with a whole core hole, on r²SCAN's structure in a cell of 144 sites, and is positive for a higher binding energy. A small v is a vacancy. This method missed its lab check: r²SCAN's shifts of hosts' atoms were a mean 56% off those measured for the same bonds at surfaces, at interfaces and in films, mostly too large at charged defects and too small at neutral ones, and its shifts of guests were 89% off. That of Si–H in silicon had the wrong sign, and no metal's line was checked."], "members": [{"member": "C_O–Sc_Hf(+1)", "note": "The O is on or near a site of its own, 1.4 Å from the nearest part of the defect, and has 1 C at 1.44 Å, 1 Sc at 2.14 Å and 2 Zr at 2.15 to 2.49 Å. The empty site of O is of kind 3 of 4, which has 2 Hf at 2.04 to 2.13 Å and 1 Zr at 2.17 Å in the perfect crystal. In the search for starts, another spin was too close to this closed shell to tell which is lower.", "r²SCAN": 1.73, "HSE06": 1.73, "PBEsol": 1.72}, {"member": "C_O–Sc_Hf(-1)", "note": "The O is on or near a site of its own, 1.5 Å from the nearest part of the defect, and has 1 C at 1.53 Å, 1 Sc at 2.07 Å, 1 Zr at 2.11 Å and 1 Hf at 2.77 Å. The site of O that holds C is of kind 3 of 4, which has 2 Hf at 2.04 to 2.13 Å and 1 Zr at 2.17 Å in the perfect crystal.", "r²SCAN": 0.96, "HSE06": 0.92, "PBEsol": 0.97}, {"member": "N_O–Sc_Hf(+2)", "note": "The O is on or near a site of its own, 1.5 Å from the nearest part of the defect, and has 1 N at 1.47 Å, 1 Sc at 2.12 Å, 1 Zr at 2.31 Å and 1 Hf at 2.64 Å. The empty site of O is of kind 3 of 4, which has 2 Hf at 2.04 to 2.13 Å and 1 Zr at 2.17 Å in the perfect crystal.", "r²SCAN": 2.23, "HSE06": 2.28, "PBEsol": 2.17}, {"member": "N_O–Sc_Hf(0)", "note": "The O is on or near a site of its own, 1.5 Å from the nearest part of the defect, and has 1 N at 1.52 Å, 1 Sc at 2.02 Å and 1 Zr at 2.13 Å. The site of O that holds N is of kind 3 of 4, which has 2 Hf at 2.04 to 2.13 Å and 1 Zr at 2.17 Å in the perfect crystal.", "r²SCAN": 1.47, "HSE06": 1.47, "PBEsol": 1.47}], "agreement": {"margin": 0.1, "all methods": {"on_each_member's_sign": {"agree": 4, "disagree": 0}, "on_each_pair's_order": {"agree": 6, "disagree": 0}}, "HSE06 against r²SCAN": {"on_each_member's_sign": {"agree": 4, "disagree": 0}, "on_each_pair's_order": {"agree": 6, "disagree": 0}, "mean_difference": 0.0025, "mean_absolute_difference_as_percent_of_the_mean_size": 1.4, "mean_absolute_difference_in_changes_between_members_as_percent_of_their_mean_size": 6.6}, "PBEsol against r²SCAN": {"on_each_member's_sign": {"agree": 4, "disagree": 0}, "on_each_pair's_order": {"agree": 6, "disagree": 0}, "mean_difference": -0.015, "mean_absolute_difference_as_percent_of_the_mean_size": 1.3, "mean_absolute_difference_in_changes_between_members_as_percent_of_their_mean_size": 5.4}}}]}